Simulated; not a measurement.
{"material": "Fm-3m LaSe(100) on I-42d CdSnAs₂(100)", "family": "metals on semiconductors and insulators", "design": {"substrate": "CdSnAs2", "film": "LaSe", "fit": 1}, "method": "One abrupt interface between two stoichiometric slabs in vacuum, at 0 K, with the film strained to the substrate. Indices are on the axes of each space group's standard setting. Each crystal was relaxed beforehand in r²SCAN+rVV10 in VASP. The learned potential PET-MAD ranked its faces and endings, and with D3 chose the arrangement, and but for magnetic metals and some other magnets set the film's thinning and inner displacements and each slab's far face, which DFT holds as they are. r²SCAN+rVV10 in our DFT code (PAW, 480 eV, dipole correction) relaxed up to 6 Å on each side of the interface, and the same atoms of each slab alone, for up to three pairs of endings. The values are those of the pair with the highest work of separation less the cost of its two cuts, which is the potential's less what the bare slabs gain in DFT. Band edges are those of the unstrained bulk crystals in HSE06, plus any spin–orbit shift from r²SCAN in VASP, lined up by the atoms' potentials in each slab's middle, and followed to the interface along any field there.", "check_against_measurements": {"summary": "The barriers were compared with published measurements on 249 pairs, whatever face was measured and with a pair's two barriers related by its measured gap, and were 0.45 eV off for electrons and 0.53 for holes (root mean square), with the largest misses on wide gaps. Their differences between two substrates under one metal beat predicting none, though for electrons only narrowly without the gaps of over 5 eV, but those between two metals on one substrate didn't: they were 0.44 eV off against 0.38, though 70% of those measured at 0.2 eV or more had the right sign. The works were compared with those of 62 pairs, mostly from liquid drops on ceramics or glass and then raised by 28% (the median by which the solid metals' calculated surface energies exceed their liquids' measured surface tensions), and were 0.76 J/m² too high on average, most of all on nitrides, SiC and diamond, and their differences were worse than predicting none (1.04 against 0.54 J/m²). The dipole is unchecked. Where two metals' barriers were calculated to differ by 0.65 eV or more, the measured difference was typically a third of that, so a ranking of metals is the calculation's, and may not hold in real contacts. The 25 electron barriers that were calculated at 0.6 eV or less, with 1.5 eV or more for holes, were 0.5 eV too low on average. About a fifth of the library was added after this comparison: most of its magnets, ordered alloys and semimetals, every crystal of over 24 atoms, and those with Pr, Nd or a noble gas. Eleven electron barriers with those metals, seven of them Cr's, were then 0.77 eV off, or 0.43 without Cr on BN, which was 2.2 eV too low. Three more were stopped unfinished.", "properties": {"electron barrier": {"bar": "missed, with an error in a change of substrate of 0.63 eV, against a bar of 0.40 and 1.31 for predicting no change", "least_change_taken_as_resolved": "0.65 eV"}, "hole barrier": {"bar": "missed, with an error in a change of substrate of 0.80 eV, against a bar of 0.40 and 1.71 for predicting no change", "least_change_taken_as_resolved": "0.8 eV"}}, "failed": {"a barrier's change between two metals on one substrate": "an error of 0.44 eV, against a bar of 0.40 and 0.38 for predicting no change", "work of separation": "an error in a change of 1.04 J/m², against a bar of 0.45 and 0.54 for predicting no change"}}, "warnings": ["Nothing tests how far the two crystals would react in time, or whether this interface could be grown. Other faces, endings or oxygen contents can give very different values."], "caution": "Some of these results are doubtful; see the notes after them.", "substrate": {"formula": "CdSnAs2", "space_group": "I-42d", "lattice_lengths_A": [6.121, 6.121, 11.989], "face": "(100)", "cells_in_the_ending": 1, "outer_planes_before_relaxing": "As₂, Cd₂Sn₂ at 1.5 Å (the cut goes through a plane of As₄, and leaves it partly filled, with As₂)", "on_the_relaxed_bare_face": "each element's outermost atom lies at a depth of 0.0 Å for As, 1.6 Å for Sn and 1.8 Å for Cd", "hse06_gap_eV": 0.19, "r2scan_rvv10_gap_without_spin_orbit_coupling_eV": 0.05, "spin_orbit_coupling_included": true, "bare_ionisation_energy_eV": 4.97, "bare_electron_affinity_eV": 4.78}, "film": {"formula": "LaSe", "space_group": "Fm-3m", "lattice_lengths_A": [6.083, 6.083, 6.083], "face": "(100)", "cells_in_the_ending": 1, "outer_planes_before_relaxing": "LaSe, LaSe at 3.0 Å", "on_the_relaxed_bare_face": "each element's outermost atom lies at a depth of 0.0 Å for Se and 0.3 Å for La", "note": "The lattice lengths are the unstrained crystal's, and the bare levels the strained film's.", "bare_work_function_eV": 2.29}, "fit": "4 cells of LaSe(100) on 1 of CdSnAs₂(100), with [001] along [010], in 73.4 Å² and 96 atoms; the film is strained by +0.6% and −1.5% in the plane and +0.3% along its normal", "values": {"electron_barrier_eV": -0.55, "hole_barrier_eV": 0.74, "work_of_separation_J_per_m2": 0.95, "shortest_distance_across_A": 3.01, "interface_dipole_eV": -1.94}, "standard_errors": {"electron_barrier_eV": 0.55, "hole_barrier_eV": 0.55, "interface_dipole_eV": 0.55}, "definitions": {"electron_barrier_eV": "The substrate's conduction edge less the Fermi level.", "hole_barrier_eV": "The Fermi level less the substrate's valence edge.", "work_of_separation_J_per_m2": "The energy to part the interface into two relaxed slabs, with the film still strained.", "shortest_distance_across_A": "The shortest distance between an atom of the substrate and one of the film.", "interface_dipole_eV": "How far joining raises the film's levels against the substrate's, from where a common vacuum level puts them.", "standard_errors": "Rough allowances for tied endings, a field in a slab, charge in r²SCAN's bands or a semimetal's gap on the k-mesh. They aren't statistical, and leave out the method's own error."}, "search": ["the learned potential PET-MAD, with D3's dispersion, relaxed 32 placings, and has a work of separation of 1.00 J/m² for this one", "CdSnAs₂ ends, before relaxing and in one cell of its face, in As₂, Cd₂Sn₂ at 1.5 Å (the cut goes through a plane of As₄, and leaves it partly filled, with As₂)", "LaSe ends, before relaxing and in one cell of its face, in LaSe, LaSe at 3.0 Å"], "other_endings": [], "bonding": "shortest distance across 3.01 Å (La–As, the film's atom first); contacts within 1.17 times their covalent radii and 0.7 Å of both atoms' shortest: La–As 5.5 per nm² at 3.01–3.08 Å", "structure": {"cell_A": [[6.121, 0.0, 0.0], [0.0, 11.989, 0.0], [0.0, 0.0, 50.4]], "symbols": "As As Cd Cd Sn Sn As As As As Cd Cd Sn Sn As As As As Cd Cd Sn Sn As As As As Cd Cd Sn Sn As As As As Cd Cd Sn Sn As As As As Cd Cd Sn Sn As As As As Cd Cd Sn Sn As As As As Cd Cd Sn Sn As As La Se La Se La Se La Se La Se La Se La Se La Se La Se La Se La Se La Se La Se La Se La Se La Se", "substrate_atoms": 64, "positions_from_the_learned_potential_A": [[5.05, 0.55, 7.11], [0.71, 10.83, 7.24], [5.69, 2.39, 8.88], [3.65, 6.8, 9.1], [5.61, 8.91, 8.74], [2.97, 11.75, 8.7], [4.46, 10.51, 10.46], [1.38, 7.63, 10.12], [1.67, 1.54, 10.16], [4.61, 4.51, 10.11], [2.96, 8.92, 11.82], [0.07, 0.07, 11.72], [3.08, 3.05, 11.73], [0.05, 5.99, 11.69], [1.53, 4.5, 13.24], [4.56, 1.5, 13.27], [4.62, 7.49, 13.27], [1.53, 10.49, 13.29], [6.12, 3.0, 14.8], [3.06, 5.99, 14.8], [6.12, 8.99, 14.8], [3.06, 0.0, 14.8], [4.59, 10.49, 16.3], [1.5, 7.49, 16.33], [1.56, 1.5, 16.33], [4.59, 4.5, 16.35], [3.06, 8.99, 17.86], [6.12, 0.0, 17.86], [3.06, 3.0, 17.86], [6.12, 5.99, 17.86], [1.53, 4.5, 19.36], [4.56, 1.5, 19.39], [4.62, 7.49, 19.39], [1.53, 10.49, 19.41], [6.12, 3.0, 20.92], [3.06, 5.99, 20.92], [6.12, 8.99, 20.92], [3.06, 0.0, 20.92], [4.59, 10.49, 22.42], [1.5, 7.49, 22.45], [1.56, 1.5, 22.45], [4.59, 4.5, 22.47], [3.06, 8.99, 23.98], [6.12, 0.0, 23.98], [3.06, 3.0, 23.98], [6.12, 5.99, 23.98], [1.53, 4.5, 25.48], [4.56, 1.5, 25.51], [4.62, 7.49, 25.51], [1.53, 10.49, 25.53], [0.01, 3.02, 27.0], [3.05, 6.0, 26.99], [6.1, 9.04, 27.05], [3.0, 0.02, 27.04], [4.57, 10.59, 28.62], [1.45, 7.45, 28.52], [1.64, 1.62, 28.6], [4.57, 4.48, 28.51], [3.38, 8.56, 29.78], [5.6, 0.74, 29.79], [3.47, 2.75, 30.15], [0.08, 5.8, 30.04], [1.68, 4.23, 31.51], [4.86, 7.43, 31.56], [3.23, 8.86, 42.98], [0.17, 8.86, 43.29], [0.17, 8.86, 40.13], [3.23, 8.86, 40.08], [3.19, 8.86, 37.11], [0.12, 8.85, 37.0], [0.02, 8.82, 33.88], [3.04, 8.91, 34.06], [3.23, 2.87, 42.98], [0.17, 2.87, 43.29], [0.17, 2.86, 40.13], [3.23, 2.86, 40.08], [3.26, 2.86, 37.12], [0.21, 2.86, 36.98], [0.29, 2.87, 33.84], [3.38, 2.84, 34.11], [0.17, 11.86, 42.98], [3.23, 11.86, 43.29], [3.23, 11.85, 40.13], [0.17, 11.85, 40.08], [0.17, 11.85, 37.07], [3.23, 11.85, 37.07], [3.24, 11.87, 34.13], [0.17, 11.84, 33.87], [0.17, 5.86, 42.98], [3.23, 5.86, 43.29], [3.23, 5.86, 40.13], [0.17, 5.86, 40.08], [0.17, 5.85, 37.15], [3.23, 5.86, 36.96], [3.24, 5.86, 33.59], [0.19, 5.83, 34.24]], "relaxed_positions_A": [[5.05, 0.55, 7.11], [0.71, 10.83, 7.24], [5.69, 2.39, 8.88], [3.65, 6.8, 9.1], [5.61, 8.91, 8.74], [2.97, 11.75, 8.7], [4.46, 10.51, 10.46], [1.38, 7.63, 10.12], [1.67, 1.54, 10.16], [4.61, 4.51, 10.11], [2.96, 8.92, 11.82], [0.07, 0.07, 11.72], [3.08, 3.05, 11.73], [0.05, 5.99, 11.69], [1.53, 4.5, 13.24], [4.56, 1.5, 13.27], [4.62, 7.49, 13.27], [1.53, 10.49, 13.29], [6.12, 3.0, 14.8], [3.06, 5.99, 14.8], [6.12, 8.99, 14.8], [3.06, 0.0, 14.8], [4.59, 10.49, 16.3], [1.5, 7.49, 16.33], [1.56, 1.5, 16.33], [4.59, 4.5, 16.35], [3.06, 8.99, 17.86], [6.12, 0.0, 17.86], [3.06, 3.0, 17.86], [6.12, 5.99, 17.86], [1.53, 4.5, 19.36], [4.56, 1.5, 19.39], [4.62, 7.49, 19.39], [1.53, 10.49, 19.41], [6.12, 3.0, 20.92], [3.06, 5.99, 20.92], [6.12, 8.99, 20.92], [3.06, 0.0, 20.92], [4.59, 10.49, 22.42], [1.5, 7.49, 22.45], [1.56, 1.5, 22.45], [4.59, 4.5, 22.47], [3.06, 8.99, 23.98], [6.12, 0.0, 23.98], [3.06, 3.0, 23.98], [6.12, 5.99, 23.98], [1.53, 4.5, 25.48], [4.56, 1.5, 25.51], [4.62, 7.49, 25.51], [1.53, 10.49, 25.53], [0.03, 2.99, 27.03], [3.04, 6.01, 27.01], [6.1, 9.05, 27.05], [3.0, 0.01, 27.04], [4.58, 10.6, 28.63], [1.45, 7.46, 28.53], [1.65, 1.58, 28.63], [4.59, 4.48, 28.5], [3.38, 8.56, 29.81], [5.59, 0.77, 29.87], [3.45, 2.79, 30.17], [0.07, 5.81, 30.06], [1.66, 4.24, 31.5], [4.85, 7.43, 31.58], [3.22, 8.85, 42.96], [0.16, 8.85, 43.26], [0.16, 8.85, 40.1], [3.22, 8.85, 40.05], [3.19, 8.86, 37.09], [0.13, 8.84, 36.98], [0.01, 8.83, 33.91], [3.04, 8.88, 34.05], [3.22, 2.86, 42.96], [0.16, 2.86, 43.26], [0.16, 2.85, 40.1], [3.22, 2.85, 40.05], [3.26, 2.85, 37.1], [0.2, 2.85, 36.95], [0.29, 2.85, 33.84], [3.38, 2.84, 34.08], [0.16, 11.85, 42.96], [3.22, 11.85, 43.26], [3.22, 11.84, 40.1], [0.16, 11.84, 40.05], [0.16, 11.84, 37.02], [3.22, 11.85, 37.02], [3.24, 11.85, 34.06], [0.17, 11.83, 33.8], [0.16, 5.86, 42.96], [3.22, 5.86, 43.26], [3.22, 5.85, 40.1], [0.16, 5.85, 40.05], [0.17, 5.84, 37.14], [3.23, 5.85, 36.9], [3.23, 5.85, 33.61], [0.19, 5.83, 34.22]], "largest_force_eV_per_A": 0.029}, "notes_on_the_results": {"known_limit": "Against measurements of liquid metals on crystals with a gap, this method's works of separation did worse than predicting no change. They are those of ideal, clean faces, and can be many times the measured ones, above all on diamond, SiC and nitrides. Our DFT code often warns that a k-mesh, which is shifted off Γ, lacks the crystal's symmetry. For 107 bulk crystals with that warning, the HSE06 gaps were within 0.1 eV of VASP's. Its effect on the slabs is untested. ", "warnings": ["CdSnAs₂'s bare levels, and so the dipole, are those of its partly filled plane, and may be far from a real surface's. So may the line-up, where the crystals hardly bond.", "r²SCAN inverts CdSnAs₂'s bands, at least with spin–orbit coupling, so its shifts are those of its p and s levels at Γ, which were told apart once beforehand. Its edges are less sure for that.", "The Fermi level has reached r²SCAN's own conduction band, whose carriers hold it back, so the barriers are less sure. The edges are read just behind the relaxed atoms.", "A negative barrier's size isn't reliable, since the edges were corrected after the charge had settled, and the k-mesh misses the band's extremum. It means that there is little or no barrier, and that the other is about the gap."]}, "run_times": ["structure search with the learned potential PET-MAD and D3 (96 atoms): 178 s on 16 vCPUs (AMD EPYC).", "r²SCAN+rVV10 potentials and edges of a bulk crystal in our DFT code (8 atoms): 7 s on 16 vCPUs (AMD EPYC).", "HSE06 band edges of a bulk crystal in our DFT code (8 atoms): 13 s on 16 vCPUs (AMD EPYC).", "r²SCAN+rVV10 relaxation of a slab in our DFT code, 3 runs (32 to 96 atoms): 34 to 327 s each on 16 vCPUs (AMD EPYC).", "r²SCAN+rVV10 single point of a slab in our DFT code, 3 runs (32 to 96 atoms): 42 to 531 s each on 16 vCPUs (AMD EPYC, Intel Xeon)."]}